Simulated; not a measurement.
{"property": "how strain changes a point defect's energies", "host": "zinc-blende InP", "formula": "InP", "defect": "Ta on a site of In", "symbol": "Ta_In", "method": "Plane-wave PAW DFT, in a supercell of 256 sites with one k-point away from Γ, Gaussian smearing of 0.01 eV and no symmetry, at 0 K and without vibrations, dispersion or spin–orbit coupling. Each charge starts from its own lowest site, structure and spin, which a search of many sites, rebonded shapes and random moves had found in r²SCAN and HSE06, without strain. HSE06 relaxed the atoms to 0.005 eV/Å without strain, and to 0.01 at each strain of the series. DD-r²SCAN and r²SCAN each moved the atoms again, without strain. Each method has its own lattice and elastic constants, and its cutoff's middle is 390 eV in HSE06, 450 eV in DD-r²SCAN and 450 eV in r²SCAN. DD-r²SCAN is a dielectric-dependent global hybrid on r²SCAN, whose 10.3% of exact exchange is the inverse of r²SCAN's optical permittivity. Each relaxed cell was searched for lower electronic states, with an open shell's net spin held. A strained one starts from the unstrained structure and magnetic order, so another form may come lower under strain. Dipoles come from the stress less the perfect supercell's, averaged over the defect's own symmetry. Charged formation energies have Kumagai and Oba's correction, with r²SCAN's static permittivity and its slope in the strain. Their dipoles take the band edge's own slope, in place of the program's estimated offset.", "known_error": "Against measurements, and as a share of their mean size, HSE06 missed the volumes of 12 dopants in Si, Ge, GaAs and diamond by 20% on average, the pressure shifts of 16 levels in Si, Ge, GaAs and InP by 19%, and the traceless dipoles of 6 defects in Si and diamond by 26%, with every clear sign right. Most of those levels' shifts are largely the band's own. No other host was checked, and so no oxide or nitride.", "definitions": "Strain and stress are positive in tension. The conventional cell's a lies along x and its b in the plane of x and y, and tensors are listed as xx, yy, zz, yz, xz and xy. The elastic dipole is minus the formation energy's slope in the strain, with the atoms' chemical potentials fixed. The relaxation volume is that energy's slope in the pressure, where 1 Å³ is 6.24 meV/GPa. It's the crystal's change of volume at a fixed number of sites. An atom's listed neighbours are only its nearest, and may leave out bonds that are over about a tenth longer. A charged defect's values depend on where its electrons go, and have the Fermi level tied to the valence band's top unless they name the conduction band. Where a strain splits either edge, dipoles and slopes take its mean, while the series takes the highest valence state and the lowest conduction one. Under biaxial strain the crystal is a film on the named plane with a free face, and under uniaxial stress a bar along the named direction with free sides, both by linear elasticity. Planes or directions that are alike in HSE06 are listed apart where another method tells them apart. They may be alike only by chance. Otherwise that method's state has less symmetry, or a slight distortion was averaged away in HSE06, and then which of them is singled out is arbitrary. Slopes are for the printed orientation under each equivalent plane or direction. The series takes at each sign the one that lowers the energy most, as if the defect could turn. Each charge is oriented and turned by itself, so the difference of two charges' printed slopes needn't be a level's.", "notes": [], "host_crystal": {"space_group": "F-43m", "a_b_c_Å": {"HSE06": [5.902, 5.902, 5.902], "DD-r²SCAN": [5.892, 5.892, 5.892], "r²SCAN": [5.907, 5.907, 5.907]}, "volume_per_atom_Å3": {"HSE06": 25.7, "DD-r²SCAN": 25.57, "r²SCAN": 25.76}, "bulk_modulus_GPa": {"HSE06": 69, "DD-r²SCAN": 71, "r²SCAN": 68}, "elastic_constants_in_HSE06_GPa": {"C11": 100, "C12": 54, "C44": 47}, "band_gap_eV": {"HSE06": 1.36, "DD-r²SCAN": 1.53, "r²SCAN": 1.03}, "gap_under_pressure_meV_per_GPa": {"HSE06": 88.5, "DD-r²SCAN": 87.7, "r²SCAN": 85.5}, "dipole_to_add_per_unit_charge_for_the_conduction_band_in_HSE06_eV": [6.1, 6.1, 6.1, 0.0, 0.0, 0.0]}, "states": [{"charge": 2, "net_spin_μB": 0, "structure_in_HSE06": {"point_group_within_0.04_Å": "-43m", "in_words": "One Ta has 4 P at 2.40 Å, and lies on a site of In, which in the perfect crystal has 4 neighbours at a mean 2.56 Å.", "nearest_atoms_Å": ["Ta 0.00 0.00 0.00", "P -1.39 -1.39 -1.39", "P 1.39 1.39 -1.39", "P 1.39 -1.39 1.39", "P -1.39 1.39 1.39"]}, "Bader_charges_and_volumes_in_HSE06": "Ta +1.75 e and 17.5 Å³; the perfect host's In +0.99 e and 21.4 Å³; the perfect host's P -0.99 e and 30.0 Å³", "elastic_dipole_eV": {"HSE06": [0.3, 0.3, 0.3, 0.0, 0.0, 0.0], "DD-r²SCAN": [0.3, 0.3, 0.3, 0.0, 0.0, 0.0], "r²SCAN": [0.3, 0.3, 0.3, 0.0, 0.0, 0.0]}, "relaxation_volume_Å3": {"HSE06": 0.7, "DD-r²SCAN": 0.6, "r²SCAN": 0.6}, "relaxation_volume_with_the_Fermi_level_at_the_conduction_band_Å3": {"HSE06": 29.0, "DD-r²SCAN": 28.7, "r²SCAN": 28.0}, "slopes_of_the_formation_energy": {"meV_per_%_of_biaxial_strain": {"(0 0 1), (0 1 0), (1 0 0)": {"HSE06": -3, "DD-r²SCAN": -3, "r²SCAN": -2}}, "meV_per_%_of_strain_under_uniaxial_stress": {"[1 1 0], [1 -1 0], [1 0 -1], [0 1 1], [0 1 -1], [1 0 1]": {"HSE06": -1, "DD-r²SCAN": -1, "r²SCAN": -1}}}}, {"charge": 1, "net_spin_μB": 1, "structure_in_HSE06": {"point_group_within_0.04_Å": "-42m", "in_words": "One Ta has 4 P at 2.44 Å, and lies on a site of In, which in the perfect crystal has 4 neighbours at a mean 2.56 Å. The largest moments, in μB, are 0.69 on Ta.", "nearest_atoms_Å": ["Ta 0.00 0.00 0.00", "P -1.43 -1.40 -1.40", "P 1.43 1.40 -1.40", "P 1.43 -1.40 1.40", "P -1.43 1.40 1.40"]}, "Bader_charges_and_volumes_in_HSE06": "Ta +1.62 e and 18.5 Å³", "elastic_dipole_eV": {"HSE06": [-0.6, -1.6, -1.6, 0.0, 0.0, 0.0], "DD-r²SCAN": [-0.9, -0.9, -2.1, 0.0, 0.0, 0.0], "r²SCAN": [-0.9, -0.9, -2.1, 0.0, 0.0, 0.0]}, "relaxation_volume_Å3": {"HSE06": -3.0, "DD-r²SCAN": -2.9, "r²SCAN": -3.1}, "relaxation_volume_with_the_Fermi_level_at_the_conduction_band_Å3": {"HSE06": 11.2, "DD-r²SCAN": 11.2, "r²SCAN": 10.6}, "slopes_of_the_formation_energy": {"meV_per_%_of_biaxial_strain": {"(0 0 1)": {"HSE06": 5, "DD-r²SCAN": -6, "r²SCAN": -5}, "(0 1 0)": {"HSE06": 5, "DD-r²SCAN": 20, "r²SCAN": 20}, "(1 0 0)": {"HSE06": 27, "DD-r²SCAN": 20, "r²SCAN": 20}}, "meV_per_%_of_strain_under_uniaxial_stress": {"[1 1 0], [1 -1 0]": {"HSE06": 2, "DD-r²SCAN": -3, "r²SCAN": -2}, "[1 0 -1], [1 0 1]": {"HSE06": 2, "DD-r²SCAN": 10, "r²SCAN": 10}, "[0 1 1], [0 1 -1]": {"HSE06": 13, "DD-r²SCAN": 10, "r²SCAN": 10}}}}, {"charge": 0, "net_spin_μB": 2, "structure_in_HSE06": {"point_group_within_0.04_Å": "-43m", "in_words": "One Ta has 4 P at 2.46 Å, and lies on a site of In, which in the perfect crystal has 4 neighbours at a mean 2.56 Å. The largest moments, in μB, are 1.32 on Ta.", "nearest_atoms_Å": ["Ta 0.00 0.00 0.00", "P -1.42 -1.42 -1.42", "P 1.42 1.42 -1.42", "P 1.42 -1.42 1.42", "P -1.42 1.42 1.42"]}, "Bader_charges_and_volumes_in_HSE06": "Ta +1.46 e and 19.5 Å³", "elastic_dipole_eV": {"HSE06": [-1.9, -1.9, -1.9, 0.0, 0.0, 0.0], "DD-r²SCAN": [-1.9, -1.9, -1.9, 0.0, 0.0, 0.0], "r²SCAN": [-2.0, -2.0, -2.0, 0.0, 0.0, 0.0]}, "relaxation_volume_Å3": {"HSE06": -4.4, "DD-r²SCAN": -4.2, "r²SCAN": -4.7}, "slopes_of_the_formation_energy": {"meV_per_%_of_biaxial_strain": {"(0 0 1), (0 1 0), (1 0 0)": {"HSE06": 17, "DD-r²SCAN": 17, "r²SCAN": 18}}, "meV_per_%_of_strain_under_uniaxial_stress": {"[1 1 0], [1 -1 0], [1 0 -1], [0 1 1], [0 1 -1], [1 0 1]": {"HSE06": 9, "DD-r²SCAN": 8, "r²SCAN": 9}}}}], "levels": [{"transition": "(+2/+1)", "above_the_valence_band_eV": {"HSE06": 0.54, "DD-r²SCAN": 0.56, "r²SCAN": 0.4}, "growth_of_its_distance_from_the_valence_band_meV_per_GPa": {"HSE06": -23, "DD-r²SCAN": -22, "r²SCAN": -23}, "growth_of_its_distance_from_the_conduction_band_meV_per_GPa": {"HSE06": 111, "DD-r²SCAN": 110, "r²SCAN": 108}}, {"transition": "(+1/0)", "above_the_valence_band_eV": {"HSE06": 0.94, "DD-r²SCAN": 0.91, "r²SCAN": 0.71}, "growth_of_its_distance_from_the_valence_band_meV_per_GPa": {"HSE06": -9, "DD-r²SCAN": -9, "r²SCAN": -10}, "growth_of_its_distance_from_the_conduction_band_meV_per_GPa": {"HSE06": 97, "DD-r²SCAN": 96, "r²SCAN": 96}}], "agreement_of_the_methods": "Each of the defect's volumes and slopes has 3 methods. Of the 14 that aren't close to zero, they agree on every sign, and their range is a median 6% of the largest size. They agree on the order of the charges' volumes.", "series_in_HSE06": {"hydrostatic_pressure": {"volume_change_%": [-1.5, 0.0, 1.5], "pressure_GPa": [1.08, 0.0, -1.0], "band_gap_eV": [1.456, 1.364, 1.272], "charge_+2": {"change_in_formation_energy_meV": [5, 0, -4], "the_same_at_the_conduction_band_meV": [188, 0, -189], "mean_distance_from_Ta_to_its_4_nearest_P_Å": [2.398, 2.405, 2.412]}, "charge_+1": {"change_in_formation_energy_meV": [-19, 0, 19], "the_same_at_the_conduction_band_meV": [73, 0, -73], "mean_distance_from_Ta_to_its_4_nearest_P_Å": [2.428, 2.437, 2.444]}, "charge_0": {"change_in_formation_energy_meV": [-28, 0, 28], "mean_distance_from_Ta_to_its_4_nearest_P_Å": [2.451, 2.46, 2.469]}, "(+2/+1)_above_the_valence_band_eV": [0.518, 0.542, 0.566], "(+1/0)_above_the_valence_band_eV": [0.928, 0.937, 0.946]}, "biaxial_strain_on_(0 0 1)_unless_another_is_named": {"strain_%": [-2.0, -1.0, 0.0, 1.0, 2.0], "stress_GPa": [-2.05, -0.99, 0.0, 0.94, 1.82], "volume_change_per_unit_strain": 0.93, "band_gap_eV": [1.398, 1.384, 1.364, 1.24, 1.119], "rise_of_the_valence_top_beyond_its_mean_slope_meV": [75, 36, 0, 66, 127], "what_spin–orbit_coupling_would_add_to_that_rise_meV": [-3, -2, 0, -21, -28], "charge_+2": {"change_in_formation_energy_meV": [139, 70, 0, 126, 236], "the_same_at_the_conduction_band_meV": [206, 110, 0, -123, -254], "mean_distance_from_Ta_to_its_4_nearest_P_Å": [2.396, 2.4, 2.405, 2.409, 2.414]}, "charge_+1": {"plane": ["(1 0 0)", "(1 0 0)", null, "(0 0 1)", "(0 0 1)"], "change_in_formation_energy_meV": [10, 6, 0, 65, 119], "the_same_at_the_conduction_band_meV": [44, 26, 0, -59, -126], "mean_distance_from_Ta_to_its_4_nearest_P_Å": [2.428, 2.432, 2.437, 2.442, 2.448]}, "charge_0": {"change_in_formation_energy_meV": [-43, -19, 0, 16, 30], "mean_distance_from_Ta_to_its_4_nearest_P_Å": [2.449, 2.454, 2.46, 2.466, 2.472]}, "(+2/+1)_above_the_valence_band_eV": [0.413, 0.478, 0.542, 0.481, 0.425], "(+1/0)_above_the_valence_band_eV": [0.885, 0.912, 0.937, 0.888, 0.848]}, "uniaxial_stress_along_[1 1 0]_unless_another_is_named": {"strain_%": [-1.0, 0.0, 1.0], "stress_GPa": [-0.97, 0.0, 0.94], "volume_change_per_unit_strain": 0.46, "band_gap_eV": [1.339, 1.364, 1.302], "rise_of_the_valence_top_beyond_its_mean_slope_meV": [51, 0, 32], "what_spin–orbit_coupling_would_add_to_that_rise_meV": [-18, 0, -8], "charge_+2": {"change_in_formation_energy_meV": [102, 0, 61], "the_same_at_the_conduction_band_meV": [51, 0, -64], "mean_distance_from_Ta_to_its_4_nearest_P_Å": [2.403, 2.405, 2.407]}, "charge_+1": {"direction": ["[0 1 1]", null, "[1 1 0]"], "change_in_formation_energy_meV": [36, 0, 32], "the_same_at_the_conduction_band_meV": [11, 0, -30], "mean_distance_from_Ta_to_its_4_nearest_P_Å": [2.434, 2.437, 2.439]}, "charge_0": {"change_in_formation_energy_meV": [-10, 0, 8], "mean_distance_from_Ta_to_its_4_nearest_P_Å": [2.457, 2.46, 2.463]}, "(+2/+1)_above_the_valence_band_eV": [0.477, 0.542, 0.513], "(+1/0)_above_the_valence_band_eV": [0.891, 0.937, 0.913]}}, "run_times": ["HSE06 relaxation and search for lower states of the perfect supercell, in the DFT code (256 atoms): 72 s on one H200.", "HSE06 relaxation and search for lower states, in the DFT code, 3 runs (256 atoms): 80 to 294 s each on one H100.", "HSE06 relaxations and searches for lower states under strain of the perfect supercell, in the DFT code, 5 runs (256 atoms): 112 to 225 s each on one H200.", "HSE06 relaxations and searches for lower states under strain, in the DFT code, 3 runs (256 atoms): 572 to 1,718 s each on one H100.", "DD-r²SCAN relaxation and search for lower states of the perfect supercell, in the DFT code (256 atoms): 83 s on one H200.", "DD-r²SCAN relaxation and search for lower states, in the DFT code, 3 runs (256 atoms): 102 to 367 s each on one H100.", "r²SCAN relaxation and search for lower states of the perfect supercell, in the DFT code (256 atoms): 167 s on 32 vCPUs (AMD EPYC).", "r²SCAN relaxation and search for lower states, in the DFT code, 3 runs (256 atoms): 419 to 1,628 s each on 32 vCPUs (AMD EPYC 9755)."]}